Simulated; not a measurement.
{"material": "R-3m RbLuO₂(0001) on R3m InSe(0001)", "family": "junctions of semiconductors and insulators", "design": {"substrate": "InSe R3m", "film": "RbLuO2", "fit": 1}, "method": "One abrupt interface between two stoichiometric slabs in vacuum, at 0 K, with the film strained to the substrate. Indices are on the axes of each space group's standard setting. Each crystal was relaxed beforehand in r²SCAN+rVV10 in VASP. The learned potential PET-MAD ranked its faces and endings, and with D3 chose the arrangement, and but for magnetic metals and some other magnets set the film's thinning and inner displacements and each slab's far face, which DFT holds as they are. r²SCAN+rVV10 in our DFT code (PAW, 480 eV, dipole correction) relaxed up to 6 Å on each side of the interface, and the same atoms of each slab alone, for up to three pairs of endings. The values are those of the pair with the highest work of separation less the cost of its two cuts, which is the potential's less what the bare slabs gain in DFT. Band edges are those of the unstrained bulk crystals in HSE06, plus any spin–orbit shift from r²SCAN in VASP, lined up by the atoms' potentials in each slab's middle, and followed to the interface along any field there.", "check_against_measurements": {"summary": "The valence offsets were compared with published measurements on 103 pairs, whatever face was measured, and the conduction offsets on 40, many of them derived from measured gaps. They were 0.91 and 0.93 eV off (root mean square). Half of the valence offsets were within 0.38 eV, but 19 missed by over 1 eV, and the worst by 3.9 eV. Sorted afterwards, those with a face that is said to be made neutral by a partly filled plane, or with a warning of a field, did no better than predicting no change, and those with a gap of over 6 eV were about 1.2 eV off. The work and the dipole are unchecked. About a fifth of the library was added after this comparison: most of its magnets, ordered alloys and semimetals, every crystal of over 24 atoms, and those with Pr, Nd or a noble gas.", "properties": {"valence offset": {"bar": "missed, with a mean error in a change of 0.92 eV, against a bar of 0.35 and 1.76 for predicting no change", "least_change_taken_as_resolved": "0.95 eV"}, "conduction offset": {"bar": "missed, with a mean error in a change of 0.70 eV, against a bar of 0.35 and 1.42 for predicting no change", "least_change_taken_as_resolved": "0.95 eV"}}}, "known_limit": "Where our DFT code holds a lanthanide's 4f shell in the core, it uses pslibrary's PAW files with an added f projector. That projector was set by agreement with VASP, so a repeat in VASP isn't wholly independent. Our DFT code often warns that a k-mesh, which is shifted off Γ, lacks the crystal's symmetry. For 107 bulk crystals with that warning, the HSE06 gaps were within 0.1 eV of VASP's. Its effect on the slabs is untested.", "warnings": ["The 4f electrons of Lu are held in the core, as for a trivalent atom, by pslibrary's PAW files with an added f projector that was set by agreement with VASP.", "Nothing tests how far the two crystals would react in time, or whether this interface could be grown. Other faces, endings or oxygen contents can give very different values."], "caution": "Some of these results are doubtful; see the notes after them.", "substrate": {"formula": "InSe", "space_group": "R3m", "lattice_lengths_A": [4.022, 4.022, 25.297], "face": "(0001)", "cells_in_the_ending": 1, "outer_planes_before_relaxing": "Se, In at 1.3 Å", "on_the_relaxed_bare_face": "each element's outermost atom lies at a depth of 0.0 Å for Se and 1.3 Å for In", "hse06_gap_eV": 1.12, "r2scan_rvv10_gap_without_spin_orbit_coupling_eV": 0.8, "spin_orbit_coupling_included": true, "bare_ionisation_energy_eV": 5.68, "bare_electron_affinity_eV": 4.55}, "film": {"formula": "RbLuO2", "space_group": "R-3m", "lattice_lengths_A": [3.366, 3.366, 19.334], "face": "(0001)", "cells_in_the_ending": 2, "outer_planes_before_relaxing": "Rb, O₂ at 2.1 Å", "on_the_relaxed_bare_face": "each element's outermost atom lies at a depth of 0.0 Å for Rb, 1.8 Å for O and 2.8 Å for Lu", "note": "The lattice lengths are the unstrained crystal's, and the bare levels the strained film's.", "hse06_gap_eV": 5.17, "r2scan_rvv10_gap_without_spin_orbit_coupling_eV": 4.17, "spin_orbit_coupling_included": true, "bare_ionisation_energy_eV": 2.28, "bare_electron_affinity_eV": -2.89}, "fit": "4 cells of RbLuO₂(0001) on 3 of InSe(0001), with [11-20] along [10-10], in 42.0 Å² and 84 atoms; the film is strained by +3.5% and +3.5% in the plane and −1.7% along its normal", "values": {"valence_offset_eV": 0.68, "conduction_offset_eV": 4.72, "work_of_separation_J_per_m2": 0.3, "shortest_distance_across_A": 3.58, "interface_dipole_eV": -2.72, "alignment": "staggered (type II), with the lower conduction edge in InSe and the higher valence edge in RbLuO₂"}, "standard_errors": {"valence_offset_eV": 0.2, "conduction_offset_eV": 0.2, "interface_dipole_eV": 0.2}, "definitions": {"valence_offset_eV": "The film's valence edge less the substrate's.", "conduction_offset_eV": "The film's conduction edge less the substrate's.", "work_of_separation_J_per_m2": "The energy to part the interface into two relaxed slabs, with the film still strained.", "shortest_distance_across_A": "The shortest distance between an atom of the substrate and one of the film.", "interface_dipole_eV": "How far joining raises the film's levels against the substrate's, from where a common vacuum level puts them.", "standard_errors": "Rough allowances for tied endings, a field in a slab, charge in r²SCAN's bands or a semimetal's gap on the k-mesh. They aren't statistical, and leave out the method's own error."}, "search": ["the learned potential PET-MAD, with D3's dispersion, relaxed 32 placings, and has a work of separation of 0.60 J/m² for this one", "InSe ends, before relaxing and in one cell of its face, in Se, In at 1.3 Å", "RbLuO₂(0001) is made neutral by a partly filled outer plane, and ends, before relaxing and in 2 cells of its face, in Rb, O₂ at 2.1 Å"], "other_endings": [], "bonding": "shortest distance across 3.58 Å (Rb–Se, the film's atom first); contacts within 1.17 times their covalent radii and 0.7 Å of both atoms' shortest: Rb–Se 4.8 per nm² at 3.58–3.60 Å", "structure": {"cell_A": [[0.0, 6.966, 0.0], [-6.033, -3.483, 0.0], [0.0, 0.0, 57.6]], "symbols": "Se In In Se Se In In Se Se In In Se Se In In Se Se In In Se Se In In Se Se In In Se Se In In Se Se In In Se Rb O O Lu Lu O O Rb Rb O O Lu Lu O O Rb Rb O O Lu Lu O O Rb Rb O O Lu Lu O O Rb Rb O O Lu Lu O O Rb Rb O O Lu Lu O O Rb", "substrate_atoms": 36, "positions_from_the_learned_potential_A": [[-2.01, 3.49, 6.89], [-4.02, 2.33, 8.16], [-4.02, 2.32, 10.96], [-0.0, 0.0, 12.23], [-4.02, 2.32, 15.33], [-2.01, 1.16, 16.6], [-2.01, 1.16, 19.39], [-4.02, 2.32, 20.66], [-2.01, 1.16, 23.77], [-4.03, -0.0, 25.02], [-5.98, 3.45, 27.83], [-2.0, 1.16, 29.07], [-4.02, 0.01, 6.89], [-6.03, -1.15, 8.16], [-0.0, 2.32, 10.96], [-2.01, 3.48, 12.23], [-0.0, 2.32, 15.33], [-4.02, -2.32, 16.6], [-4.02, -2.32, 19.39], [0.0, 2.32, 20.66], [-4.02, -2.32, 23.77], [-6.03, 3.48, 25.02], [-1.99, 3.52, 27.8], [-3.99, 4.63, 29.18], [-6.03, -3.48, 6.89], [-2.01, -1.15, 8.16], [-2.01, -1.16, 10.96], [-4.02, 0.0, 12.23], [-2.01, -1.16, 15.33], [-6.03, 1.16, 16.6], [0.0, 4.64, 19.39], [-2.01, -1.16, 20.66], [-0.0, 4.64, 23.77], [-2.01, 3.48, 25.01], [-4.06, -0.02, 27.83], [-0.01, 4.63, 29.21], [-1.81, -0.59, 50.71], [-5.98, 2.89, 48.76], [-2.85, 1.15, 48.86], [-3.94, -0.6, 47.81], [-0.89, 1.15, 47.7], [-1.93, -0.6, 46.61], [-4.9, -2.34, 46.66], [-2.91, 1.15, 44.58], [-5.93, 2.89, 44.58], [-0.9, 1.15, 42.48], [-3.92, -0.59, 42.48], [-4.92, -2.33, 41.41], [-1.91, -0.59, 41.41], [-2.91, 1.15, 40.34], [-5.93, 2.89, 40.34], [-3.92, -0.59, 38.24], [-0.9, 1.15, 38.24], [-1.89, -0.59, 36.27], [-4.95, -2.34, 36.23], [-5.91, 2.89, 35.04], [-2.92, 1.15, 35.14], [-3.87, -0.6, 34.12], [-0.97, 1.15, 34.03], [-2.03, -0.62, 32.08], [-1.81, 2.89, 50.71], [-5.98, -0.6, 48.76], [-2.85, 4.63, 48.86], [-3.94, 2.89, 47.81], [-0.89, 4.63, 47.7], [-1.93, 2.89, 46.61], [-4.9, 1.14, 46.66], [-2.91, 4.63, 44.58], [-5.93, -0.59, 44.58], [-0.9, 4.63, 42.48], [-3.92, 2.89, 42.48], [-4.92, 1.15, 41.41], [-1.91, 2.89, 41.41], [-2.91, 4.63, 40.34], [-5.93, -0.59, 40.34], [-3.92, 2.89, 38.24], [-0.9, 4.63, 38.24], [-1.89, 2.89, 36.27], [-4.95, 1.15, 36.23], [-5.91, -0.6, 35.04], [-2.93, 4.63, 35.15], [-3.87, 2.89, 34.13], [-0.96, 4.63, 34.03], [-2.04, 2.92, 32.08]], "relaxed_positions_A": [[-2.01, 3.49, 6.89], [-4.02, 2.33, 8.16], [-4.02, 2.32, 10.96], [0.0, 0.0, 12.23], [-4.02, 2.32, 15.33], [-2.01, 1.16, 16.6], [-2.01, 1.16, 19.39], [-4.02, 2.32, 20.66], [-2.01, 1.16, 23.77], [-4.03, -0.0, 25.02], [-6.0, 3.46, 27.82], [-2.01, 1.17, 29.02], [-4.02, 0.01, 6.89], [-6.03, -1.15, 8.16], [0.0, 2.32, 10.96], [-2.01, 3.48, 12.23], [0.0, 2.32, 15.33], [-4.02, -2.32, 16.6], [-4.02, -2.32, 19.39], [0.0, 2.32, 20.66], [-4.02, -2.32, 23.77], [-6.03, 3.48, 25.02], [-2.01, 3.52, 27.8], [-4.01, 4.64, 29.13], [-6.03, -3.48, 6.89], [-2.01, -1.15, 8.16], [-2.01, -1.16, 10.96], [-4.02, 0.0, 12.23], [-2.01, -1.16, 15.33], [-6.03, 1.16, 16.6], [0.0, 4.64, 19.39], [-2.01, -1.16, 20.66], [0.0, 4.64, 23.77], [-2.01, 3.49, 25.01], [-4.06, -0.02, 27.82], [-0.01, 4.64, 29.14], [-1.81, -0.6, 50.74], [-5.98, 2.88, 48.79], [-2.85, 1.14, 48.89], [-3.94, -0.6, 47.83], [-0.89, 1.14, 47.73], [-1.93, -0.6, 46.64], [-4.9, -2.34, 46.68], [-2.91, 1.15, 44.61], [-5.93, 2.89, 44.61], [-0.9, 1.14, 42.51], [-3.92, -0.6, 42.51], [-4.92, -2.34, 41.44], [-1.91, -0.6, 41.44], [-2.91, 1.15, 40.37], [-5.93, 2.89, 40.37], [-3.92, -0.6, 38.27], [-0.9, 1.15, 38.27], [-1.88, -0.6, 36.21], [-4.96, -2.34, 36.16], [-5.9, 2.89, 35.04], [-2.92, 1.15, 35.15], [-3.86, -0.6, 34.13], [-0.97, 1.15, 34.02], [-2.02, -0.61, 32.16], [-1.81, 2.89, 50.74], [-5.98, -0.6, 48.79], [-2.85, 4.63, 48.89], [-3.94, 2.88, 47.83], [-0.89, 4.63, 47.73], [-1.93, 2.88, 46.64], [-4.9, 1.14, 46.68], [-2.91, 4.63, 44.61], [-5.93, -0.6, 44.61], [-0.9, 4.63, 42.51], [-3.92, 2.89, 42.51], [-4.92, 1.14, 41.44], [-1.91, 2.89, 41.44], [-2.91, 4.63, 40.37], [-5.93, -0.6, 40.37], [-3.92, 2.89, 38.27], [-0.9, 4.63, 38.27], [-1.88, 2.89, 36.21], [-4.96, 1.15, 36.16], [-5.9, -0.6, 35.04], [-2.92, 4.63, 35.15], [-3.86, 2.89, 34.12], [-0.97, 4.63, 34.03], [-2.01, 2.9, 32.16]], "largest_force_eV_per_A": 0.025}, "notes_on_the_results": {"warnings": ["The slab of InSe carries a field, by which its levels are put 0.17 eV lower at the interface than in its middle. The values are less sure for that.", "In the slab of RbLuO₂, the elements' potentials have shifted from the bulk's by amounts that differ by 0.49 eV, and their mean places its edges.", "Alone, the slab of RbLuO₂ has states deep in its gap, as a face that isn't fully reconstructed does. Its bare levels, the dipole and the work may therefore be far from a real surface's, and so may the line-up where the crystals hardly bond.", "In r²SCAN's narrower gaps the two crystals' bands overlap, so charge that passes between them may make the offsets too small."]}, "run_times": ["structure search with the learned potential PET-MAD and D3 (84 atoms): 105 s on 16 vCPUs (AMD EPYC).", "r²SCAN+rVV10 potentials and edges of a bulk crystal in our DFT code (4 atoms): 8 s on 16 vCPUs (Intel Xeon).", "HSE06 band edges of a bulk crystal in our DFT code (4 atoms): 13 s on 16 vCPUs (AMD EPYC).", "r²SCAN+rVV10 potentials and edges of a bulk crystal in our DFT code (4 atoms): 2 s on 16 vCPUs (AMD EPYC).", "HSE06 band edges of a bulk crystal in our DFT code (4 atoms): 14 s on 16 vCPUs (AMD EPYC).", "r²SCAN+rVV10 relaxation of a slab in our DFT code, 2 runs (48 to 84 atoms): 533 to 3,538 s each on 16 vCPUs (Intel Xeon).", "r²SCAN+rVV10 single point of a slab in our DFT code, 2 runs (48 to 84 atoms): 89 to 685 s each on 16 vCPUs (AMD EPYC, Intel Xeon).", "r²SCAN+rVV10 relaxation of a slab in our DFT code (36 atoms): 30 s on 16 vCPUs (AMD EPYC).", "r²SCAN+rVV10 single point of a slab in our DFT code (36 atoms): 26 s on 16 vCPUs (AMD EPYC)."]}